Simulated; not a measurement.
{"material": "I4/mcm TiSb₂(112) on F-43m SiC(111)B", "family": "metals on semiconductors and insulators", "design": {"substrate": "SiC", "film": "TiSb2", "fit": 1}, "method": "One abrupt interface between two stoichiometric slabs in vacuum, at 0 K, with the film strained to the substrate. Indices are on the axes of each space group's standard setting. Each crystal was relaxed beforehand in r²SCAN+rVV10 in VASP. The learned potential PET-MAD ranked its faces and endings, and with D3 chose the arrangement, and but for magnetic metals and some other magnets set the film's thinning and inner displacements and each slab's far face, which DFT holds as they are. r²SCAN+rVV10 in our DFT code (PAW, 480 eV, dipole correction) relaxed up to 6 Å on each side of the interface, and the same atoms of each slab alone, for up to three pairs of endings. The values are those of the pair whose joined cell has the lowest energy in that DFT, once their unlike far faces are allowed for. The joined cells have the same atoms, and what one far face costs more than another is taken from single points of the same method, on slabs as wide as one repeat of the ending, which have those far faces, as the potential relaxed them, under the same top. Band edges are those of the unstrained bulk crystals in HSE06, plus any spin–orbit shift, lined up by the atoms' potentials in each slab's middle, and followed to the interface along any field there.", "check_against_measurements": {"summary": "The barriers were compared with published measurements on 249 pairs, whatever face was measured and with a pair's two barriers related by its measured gap, and were 0.45 eV off for electrons and 0.53 for holes (root mean square), with the largest misses on wide gaps. Their differences between two substrates under one metal beat predicting none, though for electrons only narrowly without the gaps of over 5 eV, but those between two metals on one substrate didn't: they were 0.44 eV off against 0.38, though 70% of those measured at 0.2 eV or more had the right sign. The works were compared with those of 62 pairs, mostly from liquid drops on ceramics or glass and then raised by 28% (the median by which the solid metals' calculated surface energies exceed their liquids' measured surface tensions), and were 0.76 J/m² too high on average, most of all on nitrides, SiC and diamond, and their differences were worse than predicting none (1.04 against 0.54 J/m²). The dipole is unchecked. Where two metals' barriers were calculated to differ by 0.65 eV or more, the measured difference was typically a third of that, so a ranking of metals is the calculation's, and may not hold in real contacts. The 25 electron barriers that were calculated at 0.6 eV or less, with 1.5 eV or more for holes, were 0.5 eV too low on average. About a fifth of the library was added after this comparison: most of its magnets, ordered alloys and semimetals, every crystal of over 24 atoms, and those with Pr, Nd or a noble gas. Eleven electron barriers with those metals, seven of them Cr's, were then 0.77 eV off, or 0.43 without Cr on BN, which was 2.2 eV too low. Three more were stopped unfinished.", "properties": {"electron barrier": {"bar": "missed, with an error in a change of substrate of 0.63 eV, against a bar of 0.40 and 1.31 for predicting no change", "least_change_taken_as_resolved": "0.65 eV"}, "hole barrier": {"bar": "missed, with an error in a change of substrate of 0.80 eV, against a bar of 0.40 and 1.71 for predicting no change", "least_change_taken_as_resolved": "0.8 eV"}}, "failed": {"a barrier's change between two metals on one substrate": "an error of 0.44 eV, against a bar of 0.40 and 0.38 for predicting no change", "work of separation": "an error in a change of 1.04 J/m², against a bar of 0.45 and 0.54 for predicting no change"}}, "known_limit": "Against measurements of liquid metals on crystals with a gap, this method's works of separation did worse than predicting no change. They are those of ideal, clean faces, and can be many times the measured ones, above all on diamond, SiC and nitrides. Our DFT code often warns that a k-mesh, which is shifted off Γ, lacks the crystal's symmetry. For 107 bulk crystals with that warning, the HSE06 gaps were within 0.1 eV of VASP's. Its effect on the slabs is untested.", "warnings": ["Nothing tests how far the two crystals would react in time, or whether this interface could be grown. Other faces, endings or oxygen contents can give very different values."], "caution": "Some of these results are doubtful; see the notes after them.", "substrate": {"formula": "SiC", "space_group": "F-43m", "lattice_lengths_A": [4.35, 4.35, 4.35], "face": "(111)B", "cells_in_the_ending": 4, "outer_planes_before_relaxing": "Si, C₄ at 1.9 Å, Si₄ at 2.5 Å", "on_the_relaxed_bare_face": "each element's outermost atom lies at a depth of 0.0 Å for Si and 1.3 Å for C", "hse06_gap_eV": 2.22, "r2scan_rvv10_gap_without_spin_orbit_coupling_eV": 1.68, "spin_orbit_coupling_included": false, "bare_ionisation_energy_eV": null, "bare_electron_affinity_eV": null}, "film": {"formula": "TiSb2", "space_group": "I4/mcm", "lattice_lengths_A": [6.677, 6.677, 5.785], "face": "(112)", "cells_in_the_ending": 1, "outer_planes_before_relaxing": "Sb, Ti₂Sb₂ at 0.7 Å, Sb at 1.5 Å, Sb at 2.5 Å", "on_the_relaxed_bare_face": "each element's outermost atom lies at a depth of 0.0 Å for Sb and 1.0 Å for Ti", "note": "The lattice lengths are the unstrained crystal's, and the bare levels the strained film's.", "bare_work_function_eV": 4.51}, "fit": "2 cells of TiSb₂(112) on 12 of SiC(111)B, with [11-1] along [1-21], in 98.3 Å² and 276 atoms; the film is strained by −2.3% and −3.8% in the plane and +3.0% along its normal", "values": {"electron_barrier_eV": 0.88, "hole_barrier_eV": 1.35, "work_of_separation_J_per_m2": null, "shortest_distance_across_A": 2.16, "interface_dipole_eV": null}, "standard_errors": {"electron_barrier_eV": 0.07, "hole_barrier_eV": 0.07, "interface_dipole_eV": null}, "definitions": {"electron_barrier_eV": "The substrate's conduction edge less the Fermi level.", "hole_barrier_eV": "The Fermi level less the substrate's valence edge.", "work_of_separation_J_per_m2": "The energy to part the interface into two relaxed slabs, with the film still strained.", "shortest_distance_across_A": "The shortest distance between an atom of the substrate and one of the film.", "interface_dipole_eV": "How far joining raises the film's levels against the substrate's, from where a common vacuum level puts them.", "standard_errors": "Rough allowances for tied endings, a field in a slab, charge in r²SCAN's bands or a semimetal's gap on the k-mesh. They aren't statistical, and leave out the method's own error."}, "search": ["SiC(111)B is made neutral by a partly filled outer plane, and ends, before relaxing and in 4 cells of its face, in Si, C₄ at 1.9 Å, Si₄ at 2.5 Å", "TiSb₂ ends, before relaxing and in one cell of its face, in Sb, Ti₂Sb₂ at 0.7 Å, Sb at 1.5 Å, Sb at 2.5 Å"], "other_endings": null, "bonding": "shortest distance across 2.16 Å (Sb–C, the film's atom first); contacts within 1.17 times their covalent radii and 0.7 Å of both atoms' shortest: Sb–C 6.1 per nm² at 2.16–2.25 Å, Ti–C 3.1 per nm² at 2.20–2.44 Å, Ti–Si 5.1 per nm² at 2.31–2.61 Å, Sb–Si 2.0 per nm² at 2.57–2.73 Å", "structure": {"cell_A": [[0.0, 10.656, 0.0], [-9.228, -5.328, 0.0], [0.0, 0.0, 48.0]], "symbols": "Si Si Si C C C C Si Si Si Si C C C C Si Si Si Si C C C C Si Si Si Si C C C C Si Si Si Si C C C C Si Si Si Si C C C C Si Si Si Si C C C C Si Si Si Si C C C C Si Si Si Si C C C C Si Si Si Si C C C C Si Si Si Si C C C C Si Si Si Si C C C C Si Si Si Si C C C C Si Si Si Si C C C C Si Si Si Si C C C C Si Si Si Si C C C C Si Si Si Si C C C C Si Si Si Si C C C C Si Si Si Si C C C C Si Si Si Si C C C C Si Si Si Si C C C C Si Si Si Si C C C C Si Si Si Si C C C C Si Si Si Si C C C C Si Si Si Si C C C C Si Si Si Si C C C C Si Si Si Si C C C C Si Sb Ti Ti Sb Sb Sb Sb Ti Ti Sb Sb Sb Sb Ti Ti Sb Sb Sb Sb Ti Ti Sb Sb Sb Sb Ti Ti Sb Sb Sb Sb Ti Ti Sb Sb Sb Sb Ti Ti Sb Sb Sb Sb Ti Ti Sb Sb Sb Sb Ti Ti Sb Sb Sb Sb Ti Ti Sb Sb Sb", "substrate_atoms": 216, "positions_from_the_learned_potential_A": [[-7.65, 2.64, 6.78], [-6.15, 0.04, 6.78], [-4.65, 2.64, 6.78], [-4.64, 0.9, 7.06], [-6.15, 3.52, 7.07], [-1.51, 0.9, 7.07], [-3.08, 3.55, 7.02], [-6.15, 3.56, 8.95], [-4.61, 0.88, 8.95], [-3.08, 3.55, 9.03], [-1.54, 0.88, 8.95], [-3.08, 1.77, 9.58], [-4.62, 4.44, 9.58], [-6.15, 1.78, 9.6], [-7.69, 4.44, 9.58], [-4.61, 4.44, 11.48], [-3.08, 1.78, 11.48], [-7.69, 4.44, 11.48], [-6.15, 1.78, 11.48], [-7.69, 2.66, 12.11], [-6.15, 0.0, 12.11], [-4.61, 2.66, 12.11], [-3.08, 0.0, 12.11], [-6.15, 0.0, 13.99], [-7.69, 2.66, 13.99], [-3.08, 0.0, 13.99], [-4.61, 2.66, 13.99], [-6.15, 3.55, 14.62], [-4.61, 0.89, 14.62], [-3.08, 3.55, 14.62], [-1.54, 0.89, 14.62], [-4.61, 0.89, 16.5], [-6.15, 3.55, 16.5], [-1.54, 0.89, 16.5], [-3.08, 3.55, 16.5], [-4.61, 4.44, 17.13], [-3.08, 1.78, 17.13], [-7.69, 4.44, 17.13], [-6.15, 1.78, 17.13], [-3.08, 1.78, 19.02], [-4.61, 4.44, 19.02], [-6.15, 1.78, 19.02], [-7.69, 4.44, 19.02], [-6.15, 0.0, 19.64], [-7.69, 2.66, 19.64], [-3.08, 0.0, 19.64], [-4.61, 2.66, 19.64], [-7.69, 2.66, 21.53], [0.0, 0.0, 21.53], [-4.61, 2.66, 21.53], [-6.15, 5.33, 21.53], [-4.61, 0.89, 22.15], [-6.15, 3.55, 22.15], [-1.54, 0.89, 22.15], [-3.08, 3.55, 22.15], [-6.17, 3.56, 24.04], [-4.61, 0.9, 24.04], [-3.07, 3.54, 24.05], [-1.53, 0.9, 24.05], [-3.07, 1.77, 24.69], [-4.61, 4.44, 24.65], [-6.16, 1.78, 24.66], [-7.71, 4.44, 24.7], [-4.62, 4.43, 26.52], [-3.04, 1.78, 26.61], [-7.72, 4.4, 26.64], [-6.19, 1.81, 26.55], [-7.68, 2.65, 27.29], [-0.01, 0.06, 27.21], [-4.62, 2.66, 27.11], [-6.16, 5.31, 27.09], [-4.78, 2.64, 28.97], [-1.5, 2.64, 6.78], [-9.23, -5.29, 6.78], [-7.73, -2.69, 6.78], [-7.71, -4.43, 7.06], [-9.23, -1.81, 7.07], [-4.59, 6.23, 7.07], [-6.15, -1.78, 7.02], [-9.23, -1.77, 8.95], [-7.68, 6.21, 8.95], [-6.15, -1.78, 9.03], [-4.62, 6.21, 8.95], [-6.15, 7.1, 9.58], [-7.69, -0.89, 9.58], [-9.23, -3.55, 9.6], [-1.54, 4.44, 9.58], [-7.69, -0.89, 11.48], [-6.15, -3.55, 11.48], [-1.54, 4.44, 11.48], [-9.23, -3.55, 11.48], [-1.54, 2.66, 12.11], [-0.0, 0.0, 12.11], [-7.69, -2.66, 12.11], [-6.15, 5.33, 12.11], [-9.23, 5.33, 13.99], [-1.54, 2.66, 13.99], [-6.15, 5.33, 13.99], [-7.69, -2.66, 13.99], [0.0, 3.55, 14.62], [-7.69, 6.22, 14.62], [-6.15, -1.78, 14.62], [-4.61, 6.22, 14.62], [-7.69, 6.22, 16.5], [-9.23, -1.78, 16.5], [-4.61, 6.22, 16.5], [-6.15, -1.78, 16.5], [-7.69, -0.89, 17.13], [-6.15, -3.55, 17.13], [-1.54, 4.44, 17.13], [-9.23, -3.55, 17.13], [-6.15, 7.1, 19.02], [-7.69, -0.89, 19.02], [0.0, 1.78, 19.02], [-1.54, 4.44, 19.02], [-9.23, 5.33, 19.64], [-1.54, 2.66, 19.64], [-6.15, 5.33, 19.64], [-7.69, -2.66, 19.64], [-1.54, 2.66, 21.53], [-3.08, 5.33, 21.53], [-7.69, -2.66, 21.53], [-9.23, 0.0, 21.53], [-7.69, 6.22, 22.15], [-9.23, -1.78, 22.15], [-4.61, 6.22, 22.15], [-6.15, -1.78, 22.15], [-0.01, 3.56, 24.04], [-7.72, -4.46, 24.03], [-6.15, -1.77, 24.01], [-4.59, 6.2, 24.01], [-6.15, 7.08, 24.54], [-7.69, -0.89, 24.63], [-9.22, -3.53, 24.7], [-1.54, 4.44, 24.7], [-7.66, -0.89, 26.5], [-6.16, 7.02, 26.34], [-1.56, 4.4, 26.63], [-9.22, -3.49, 26.62], [-1.55, 2.66, 27.29], [-3.1, 5.33, 27.18], [-7.56, -2.65, 27.1], [-9.21, -0.01, 27.09], [-6.15, -2.6, 28.47], [-4.58, 7.97, 6.78], [-3.07, 5.37, 6.78], [-1.58, 7.96, 6.78], [-1.56, 6.23, 7.06], [-3.08, 8.85, 7.07], [-7.66, 0.9, 7.07], [-0.0, 8.88, 7.02], [-3.08, -1.77, 8.95], [-1.53, 6.21, 8.95], [-9.23, 3.55, 9.03], [-7.7, 0.88, 8.95], [-9.23, 1.77, 9.58], [-1.54, -0.89, 9.58], [-3.08, 7.1, 9.6], [-4.61, -0.89, 9.58], [-1.54, 9.77, 11.48], [-9.23, 1.78, 11.48], [-4.61, -0.89, 11.48], [-3.08, 7.1, 11.48], [-4.61, 7.99, 12.11], [-3.08, 5.33, 12.11], [-1.54, 7.99, 12.11], [-9.23, 0.0, 12.11], [-3.08, 5.33, 13.99], [-4.61, 7.99, 13.99], [-9.23, -0.0, 13.99], [-1.54, 7.99, 13.99], [-3.08, 8.88, 14.62], [-1.54, 6.22, 14.62], [-0.0, 8.88, 14.62], [-7.69, 0.89, 14.62], [-1.54, 6.22, 16.5], [-3.08, 8.88, 16.5], [-7.69, 0.89, 16.5], [0.0, 8.88, 16.5], [-1.54, 9.77, 17.13], [-9.23, 1.78, 17.13], [-4.61, -0.89, 17.13], [-3.08, 7.1, 17.13], [0.0, 7.1, 19.02], [-1.54, 9.77, 19.02], [-3.08, 7.1, 19.02], [-4.61, -0.89, 19.02], [-3.08, 5.33, 19.64], [-4.61, 7.99, 19.64], [-9.23, -0.0, 19.64], [-1.54, 7.99, 19.64], [-4.61, 7.99, 21.53], [-6.15, -0.0, 21.53], [-1.54, 7.99, 21.53], [-3.08, 0.0, 21.53], [-1.54, 6.22, 22.15], [-3.08, 8.88, 22.15], [-7.69, 0.89, 22.15], [0.0, 8.88, 22.15], [-3.07, -1.77, 24.04], [-1.54, 6.21, 24.06], [-0.0, 8.88, 24.04], [-7.68, 0.89, 24.02], [-9.22, 1.78, 24.64], [-1.53, -0.88, 24.68], [-3.09, 7.11, 24.71], [-4.62, -0.89, 24.64], [-1.53, -0.85, 26.58], [-9.17, 1.79, 26.51], [-4.63, -0.89, 26.51], [-3.12, 7.11, 26.63], [-4.74, -2.67, 27.16], [-6.15, 0.02, 27.09], [-1.5, 8.0, 27.1], [-3.1, -0.04, 27.16], [-1.28, 7.83, 28.92], [-0.34, 9.36, 41.22], [-2.72, 8.37, 40.24], [-7.2, 3.04, 40.23], [-3.52, 0.43, 40.63], [-6.39, 0.44, 40.63], [-0.34, 1.42, 39.79], [-4.96, -2.38, 38.6], [-7.3, -3.83, 37.86], [-2.61, 1.5, 37.86], [-8.16, 4.18, 37.81], [-1.75, 9.51, 37.82], [-4.96, 0.04, 37.11], [-0.34, 1.51, 36.07], [-2.68, 0.06, 35.31], [-7.24, 5.38, 35.31], [-3.55, 8.06, 35.31], [-6.36, -2.61, 35.3], [-0.31, 9.22, 34.55], [-4.98, 0.13, 33.43], [-7.27, 3.92, 32.76], [-2.61, -1.4, 32.89], [-8.21, -4.13, 32.9], [-1.82, 1.24, 32.64], [-5.05, -2.67, 32.2], [-0.35, 9.2, 30.96], [-2.97, 7.76, 30.59], [-7.29, 2.51, 29.75], [-3.25, -0.19, 29.4], [-6.1, -0.03, 29.32], [-0.17, 0.8, 29.34], [-0.34, 4.03, 41.22], [-2.72, 3.04, 40.24], [-7.2, -2.28, 40.23], [-3.52, 5.76, 40.63], [-6.39, 5.77, 40.63], [-0.34, 6.75, 39.79], [-4.96, 2.95, 38.6], [-7.3, 1.5, 37.86], [-2.61, 6.83, 37.86], [-8.16, -1.15, 37.81], [-1.75, 4.18, 37.82], [-4.96, 5.37, 37.11], [-0.34, 6.84, 36.07], [-2.68, 5.39, 35.31], [-7.24, 0.06, 35.31], [-3.55, 2.73, 35.31], [-6.36, 2.72, 35.3], [-0.37, 3.93, 34.6], [-4.95, 5.37, 33.46], [-7.35, -1.4, 32.91], [-2.59, 3.94, 32.78], [-8.1, 1.24, 32.54], [-1.72, 6.56, 32.75], [-4.93, 2.56, 31.83], [-0.24, 3.75, 31.08], [-2.43, 2.45, 29.97], [-7.19, -3.18, 30.58], [-3.25, 5.17, 29.39], [-6.19, 5.16, 29.32], [-9.09, 0.41, 29.2]], "relaxed_positions_A": [[-7.65, 2.64, 6.78], [-6.15, 0.04, 6.78], [-4.65, 2.64, 6.78], [-4.64, 0.9, 7.06], [-6.15, 3.52, 7.07], [-1.51, 0.9, 7.07], [-3.08, 3.55, 7.02], [-6.15, 3.56, 8.95], [-4.61, 0.88, 8.95], [-3.08, 3.55, 9.03], [-1.54, 0.88, 8.95], [-3.08, 1.77, 9.58], [-4.62, 4.44, 9.58], [-6.15, 1.78, 9.6], [-7.69, 4.44, 9.58], [-4.61, 4.44, 11.48], [-3.08, 1.78, 11.48], [-7.69, 4.44, 11.48], [-6.15, 1.78, 11.48], [-7.69, 2.66, 12.11], [-6.15, 0.0, 12.11], [-4.61, 2.66, 12.11], [-3.08, 0.0, 12.11], [-6.15, 0.0, 13.99], [-7.69, 2.66, 13.99], [-3.08, 0.0, 13.99], [-4.61, 2.66, 13.99], [-6.15, 3.55, 14.62], [-4.61, 0.89, 14.62], [-3.08, 3.55, 14.62], [-1.54, 0.89, 14.62], [-4.61, 0.89, 16.5], [-6.15, 3.55, 16.5], [-1.54, 0.89, 16.5], [-3.08, 3.55, 16.5], [-4.61, 4.44, 17.13], [-3.08, 1.78, 17.13], [-7.69, 4.44, 17.13], [-6.15, 1.78, 17.13], [-3.08, 1.78, 19.02], [-4.61, 4.44, 19.02], [-6.15, 1.78, 19.02], [-7.69, 4.44, 19.02], [-6.15, 0.0, 19.64], [-7.69, 2.66, 19.64], [-3.08, 0.0, 19.64], [-4.61, 2.66, 19.64], [-7.69, 2.66, 21.53], [0.0, 0.0, 21.53], [-4.61, 2.66, 21.53], [-6.15, 5.33, 21.53], [-4.61, 0.89, 22.15], [-6.15, 3.55, 22.15], [-1.54, 0.89, 22.15], [-3.08, 3.55, 22.15], [-6.16, 3.55, 24.04], [-4.62, 0.89, 24.05], [-3.07, 3.55, 24.05], [-1.53, 0.9, 24.04], [-3.07, 1.77, 24.68], [-4.62, 4.44, 24.65], [-6.16, 1.77, 24.67], [-7.7, 4.43, 24.69], [-4.63, 4.44, 26.53], [-3.07, 1.77, 26.58], [-7.7, 4.4, 26.61], [-6.18, 1.78, 26.57], [-7.67, 2.65, 27.28], [-0.01, 0.03, 27.14], [-4.63, 2.66, 27.13], [-6.16, 5.32, 27.13], [-4.69, 2.66, 29.01], [-1.5, 2.64, 6.78], [-9.23, -5.29, 6.78], [-7.73, -2.69, 6.78], [-7.71, -4.43, 7.06], [-9.23, -1.81, 7.07], [-4.59, 6.23, 7.07], [-6.15, -1.78, 7.02], [-9.23, -1.77, 8.95], [-7.68, 6.21, 8.95], [-6.15, -1.78, 9.03], [-4.62, 6.21, 8.95], [-6.15, 7.1, 9.58], [-7.69, -0.89, 9.58], [-9.23, -3.55, 9.6], [-1.54, 4.44, 9.58], [-7.69, -0.89, 11.48], [-6.15, -3.55, 11.48], [-1.54, 4.44, 11.48], [-9.23, -3.55, 11.48], [-1.54, 2.66, 12.11], [0.0, 0.0, 12.11], [-7.69, -2.66, 12.11], [-6.15, 5.33, 12.11], [-9.23, 5.33, 13.99], [-1.54, 2.66, 13.99], [-6.15, 5.33, 13.99], [-7.69, -2.66, 13.99], [0.0, 3.55, 14.62], [-7.69, 6.22, 14.62], [-6.15, -1.78, 14.62], [-4.61, 6.22, 14.62], [-7.69, 6.22, 16.5], [-9.23, -1.78, 16.5], [-4.61, 6.22, 16.5], [-6.15, -1.78, 16.5], [-7.69, -0.89, 17.13], [-6.15, -3.55, 17.13], [-1.54, 4.44, 17.13], [-9.23, -3.55, 17.13], [-6.15, 7.1, 19.02], [-7.69, -0.89, 19.02], [0.0, 1.78, 19.02], [-1.54, 4.44, 19.02], [-9.23, 5.33, 19.64], [-1.54, 2.66, 19.64], [-6.15, 5.33, 19.64], [-7.69, -2.66, 19.64], [-1.54, 2.66, 21.53], [-3.08, 5.33, 21.53], [-7.69, -2.66, 21.53], [-9.23, 0.0, 21.53], [-7.69, 6.22, 22.15], [-9.23, -1.78, 22.15], [-4.61, 6.22, 22.15], [-6.15, -1.78, 22.15], [-0.0, 3.56, 24.05], [-7.7, -4.44, 24.06], [-6.16, -1.78, 24.04], [-4.62, 6.22, 24.04], [-6.16, 7.1, 24.68], [-7.69, -0.9, 24.68], [-9.23, -3.54, 24.69], [-1.54, 4.44, 24.7], [-7.68, -0.93, 26.59], [-6.19, 7.11, 26.58], [-1.56, 4.42, 26.62], [-9.23, -3.5, 26.6], [-1.57, 2.66, 27.3], [-3.1, 5.34, 27.16], [-7.68, -2.67, 27.31], [-9.23, 0.01, 27.12], [-4.79, -2.72, 29.01], [-4.58, 7.97, 6.78], [-3.07, 5.37, 6.78], [-1.58, 7.96, 6.78], [-1.56, 6.23, 7.06], [-3.08, 8.85, 7.07], [-7.66, 0.9, 7.07], [-0.0, 8.88, 7.02], [-3.08, -1.77, 8.95], [-1.53, 6.21, 8.95], [-9.23, 3.55, 9.03], [-7.7, 0.88, 8.95], [-9.23, 1.77, 9.58], [-1.54, -0.89, 9.58], [-3.08, 7.1, 9.6], [-4.61, -0.89, 9.58], [-1.54, 9.77, 11.48], [-9.23, 1.78, 11.48], [-4.61, -0.89, 11.48], [-3.08, 7.1, 11.48], [-4.61, 7.99, 12.11], [-3.08, 5.33, 12.11], [-1.54, 7.99, 12.11], [-9.23, 0.0, 12.11], [-3.08, 5.33, 13.99], [-4.61, 7.99, 13.99], [-9.23, 0.0, 13.99], [-1.54, 7.99, 13.99], [-3.08, 8.88, 14.62], [-1.54, 6.22, 14.62], [0.0, 8.88, 14.62], [-7.69, 0.89, 14.62], [-1.54, 6.22, 16.5], [-3.08, 8.88, 16.5], [-7.69, 0.89, 16.5], [0.0, 8.88, 16.5], [-1.54, 9.77, 17.13], [-9.23, 1.78, 17.13], [-4.61, -0.89, 17.13], [-3.08, 7.1, 17.13], [0.0, 7.1, 19.02], [-1.54, 9.77, 19.02], [-3.08, 7.1, 19.02], [-4.61, -0.89, 19.02], [-3.08, 5.33, 19.64], [-4.61, 7.99, 19.64], [-9.23, 0.0, 19.64], [-1.54, 7.99, 19.64], [-4.61, 7.99, 21.53], [-6.15, 0.0, 21.53], [-1.54, 7.99, 21.53], [-3.08, 0.0, 21.53], [-1.54, 6.22, 22.15], [-3.08, 8.88, 22.15], [-7.69, 0.89, 22.15], [0.0, 8.88, 22.15], [-3.08, -1.77, 24.03], [-1.53, 6.21, 24.05], [0.0, 8.88, 24.03], [-7.68, 0.88, 24.04], [-9.21, 1.78, 24.63], [-1.54, -0.88, 24.65], [-3.07, 7.1, 24.66], [-4.62, -0.9, 24.65], [-1.54, -0.85, 26.53], [-9.15, 1.79, 26.5], [-4.62, -0.9, 26.52], [-3.08, 7.1, 26.53], [-4.61, -2.68, 27.15], [-6.15, -0.01, 27.12], [-1.49, 8.01, 27.04], [-3.1, -0.03, 27.15], [-1.41, 7.91, 28.83], [-0.3, 9.44, 41.23], [-2.67, 8.46, 40.24], [-7.15, 3.13, 40.24], [-3.47, 0.52, 40.64], [-6.35, 0.53, 40.64], [-0.29, 1.51, 39.79], [-4.91, -2.29, 38.6], [-7.25, -3.74, 37.86], [-2.56, 1.59, 37.86], [-8.11, 4.27, 37.82], [-1.7, 9.6, 37.83], [-4.91, 0.13, 37.11], [-0.29, 1.6, 36.07], [-2.63, 0.15, 35.32], [-7.19, 5.47, 35.32], [-3.5, 8.15, 35.32], [-6.31, -2.52, 35.31], [-0.29, 9.35, 34.58], [-4.93, 0.22, 33.4], [-7.27, 3.99, 32.84], [-2.56, -1.28, 32.89], [-8.1, -4.06, 32.62], [-1.73, 1.32, 32.61], [-5.08, -2.53, 32.06], [-0.26, 9.16, 30.96], [-2.82, 7.72, 30.65], [-7.21, 2.51, 29.67], [-3.22, -0.13, 29.4], [-6.14, -0.12, 29.31], [-0.08, 0.65, 29.24], [-0.3, 4.12, 41.23], [-2.67, 3.13, 40.24], [-7.15, -2.2, 40.24], [-3.47, 5.85, 40.64], [-6.35, 5.86, 40.64], [-0.29, 6.84, 39.79], [-4.91, 3.04, 38.6], [-7.25, 1.59, 37.86], [-2.56, 6.92, 37.86], [-8.11, -1.06, 37.82], [-1.7, 4.27, 37.83], [-4.91, 5.46, 37.11], [-0.29, 6.93, 36.07], [-2.63, 5.48, 35.32], [-7.19, 0.14, 35.32], [-3.5, 2.82, 35.32], [-6.31, 2.8, 35.31], [-0.31, 4.0, 34.61], [-4.92, 5.51, 33.41], [-7.35, -1.34, 32.86], [-2.51, 4.01, 32.78], [-8.04, 1.3, 32.58], [-1.65, 6.63, 32.86], [-4.92, 2.79, 31.98], [-0.23, 3.79, 30.96], [-2.15, 2.5, 29.41], [-7.28, -2.8, 29.59], [-3.28, 5.2, 29.37], [-6.23, 5.2, 29.32], [-9.12, 0.55, 29.21]], "largest_force_eV_per_A": 0.144}, "notes_on_the_results": {"warnings": ["The slab of SiC carries a field, by which its levels are put 0.45 eV higher at the interface than in its middle. The values are less sure for that.", "Alone, the slab of SiC has states deep in its gap, as a face that isn't fully reconstructed does. Its bare levels, the dipole and the work may therefore be far from a real surface's, and so may the line-up where the crystals hardly bond.", "The joined cell has rearranged, moving an atom of Si in SiC by 2.9 Å, and another search could end elsewhere.", "Alone, the slab of SiC has rearranged, moving an atom of Si by 2.1 Å. Its bare levels are that slab's, and the work is measured against it.", "The comparison with measurements ranked the pairs of endings by their works of separation less the learned potential's costs of cutting their faces, and wasn't repeated with this ranking."], "why_null": "Values of bare_ionisation_energy_eV, bare_electron_affinity_eV, work_of_separation_J_per_m2, interface_dipole_eV and other_endings that aren't known to be sound are left out."}, "run_times": ["structure search with the learned potential PET-MAD and D3 (276 atoms): 2,008 s on 16 vCPUs (AMD EPYC).", "r²SCAN+rVV10 potentials and edges of a bulk crystal in our DFT code (2 atoms): 6 s on 16 vCPUs (Intel Xeon).", "HSE06 band edges of a bulk crystal in our DFT code (2 atoms): 8 s on 16 vCPUs (Intel Xeon).", "r²SCAN+rVV10 relaxation of a slab in our DFT code, 7 runs (60 to 276 atoms): 63 to 1,949 s each on 16 vCPUs (AMD EPYC, Intel Xeon).", "r²SCAN+rVV10 single point of a slab in our DFT code, 3 runs (276 atoms): 388 to 570 s each on 60 vCPUs (AMD EPYC, Intel Xeon).", "r²SCAN+rVV10 single point of a slab in our DFT code, 4 runs (60 to 216 atoms): 83 to 340 s each on 16 vCPUs (AMD EPYC, Intel Xeon).", "r²SCAN+rVV10 single points of two or three slabs that differ in their far faces, for the ranking, in our DFT code, 2 runs (30 to 80 atoms): 86 to 175 s each on 16 vCPUs (Intel Xeon).", "HSE06 band edges of SiC, at listed points and over the zone, in our DFT code (2 atoms): 7 s on 16 vCPUs (Intel Xeon)."]}